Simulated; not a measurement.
{"what": "One Ar atom of 15 eV hits a rearranged form of amorphous Si₃N₄ with F and NH, along the normal, as an ion from a plasma would", "aimed_at": "a point 0.1 Å from the highest Si atom", "series": "Other records change one of the energy, the projectile, the angle, the aim and the surface.", "method": "Born–Oppenheimer dynamics on r²SCAN forces from plane-wave PAW DFT in VASP, at a cutoff of 400 eV, with the PAW files Si_GW, N_GW_new, H_GW, F_GW_new and Ar_GW, the Γ point, Gaussian smearing of 0.08 eV and no dipole correction. Our script moved the atoms by velocity Verlet, with a varying time step. The slab was relaxed in r²SCAN, to forces of 0.02 eV/Å, and starts at rest, with no thermal or zero-point motion. The Ar arrives as a neutral atom with 15 eV far from the surface, and stands for an ion that has been neutralised on its way in. The atoms at the slab's back are on weak springs, with friction and a mass of at least 16 daltons, so that they take up the shock as a deep solid would. Atoms over 6.1 Å to the side of the first contact have a weaker friction, which takes up what would have spread sideways, unless the projectile has touched them or they're off their sites. Spin-polarised states are tried as atoms come loose. They're also tried every 70 steps while a bond is broken. If a trial's state is lower, and the atom or group that gains the moment is loose, that gets the difference back as motion, having been pulled back by too high a state. Otherwise the difference is lost. Whatever comes clear of the slab is taken out of the cell, and its energy is corrected for the rest of its way by calculating it and the slab apart. The run ends 60 fs after the last atom had 1 eV or was on its way out, or at a limit of time or steps. It goes on for up to 510 fs after the hardest collision while a halogen, or a projectile heavier than He, is driven in and most of the energy is potential, since it may then rebound. If a bond has changed, an atom other than H is over 2 Å from its place, or the slab has gained or lost an atom, it's then relaxed with its back held, which is a sudden quench.", "surface": "The slab was cut from a glass that learned NEP potentials quenched from the melt, and that r²SCAN+rVV10 relaxed to zero stress. Its lower part is held, and the cut bonds there are capped with H. The learned PET-MAD-S 1.6 annealed both the glass and the slab's top, and r²SCAN+rVV10 then chose among several forms. This is one patch of 1.2 nm² of one glass, whose sites differ from each other and from other patches'. Its top has tetrahedra that share an edge, which may be unusually reactive. All that, and any count in its name, describes the surface as it was first made. A further search with nothing added, on learned potentials and then in DFT, found a rearranged form, which is the start here. Its energy against the first, in eV a cell, is -0.44 in r²SCAN+rVV10, -0.82 in RPBE and -0.46 in rev-vdW-DF2. Back bonds broken: 2 Si–N. New ones: 2 Si–N. Pairs of tetrahedra that share an edge, which may be unusually reactive: 6, against 5 at first. A real surface needn't have this form. For this impact it was repeated sideways, to 2 times the area. The cell is Si₆₂N₈₂F₁₀H₃₆, over 233 Å², and 8.8 Å thick. Here only 54 atoms count as its back, and the rest are free.", "known_errors": "This is one trajectory, and no yield or mean. The first collision changes smoothly with the aim and the energy, but what leaves and what damage stays can change wholly with a shift of a few tenths of an Å, as a real surface's vibrations would bring. The surface is undamaged, where one under a plasma is soon disordered. The electrons stay in their ground state, so an ion's neutralisation energy and any heating of the electrons are left out. Along the part of its path that lies no more than 1 Å outside the slab, Lindhard and Scharff's formula puts the projectile's loss to them at 0.4 eV (2% of its energy), which is only a rough guide for so slow an atom, and ignores the slab's gap, which should lessen it. The usual cells' sizes and frictions were tested with the learned potential NEP89 and a ZBL repulsion, on 780 impacts of Ar at 25 to 75 eV on 13 surfaces, against cells of about 800 to 1,500 atoms, which for the amorphous ones were wider but no deeper. The projectile's fate was the same in 97%, and the energy that it kept differed by a mean 0.4% of the impact's. Where either cell lost an atom off its top, both lost as many in about 70%. The counts of broken bonds differed by 28% of their mean. This sort of impact hasn't been checked against measurements.", "depths": "Depths count down from the host's top, which is the highest atom of its own elements in the slab at rest, outside any loose molecule, and are negative above that. Bonds are judged by distance.", "first_atoms_near_the_line_of_flight_in_r²SCAN": [{"atom": "F", "depth_Å": -0.63, "off_the_line_by_Å": 0.69, "bonded_to": "1 Si", "its_shortest_bond_Å": 1.59, "Bader_charge_e": -0.84}, {"atom": "Si", "depth_Å": 0.82, "off_the_line_by_Å": 0.1, "bonded_to": "3 N and 1 F", "its_shortest_bond_Å": 1.59, "Bader_charge_e": 3.11}, {"atom": "N", "depth_Å": 0.68, "off_the_line_by_Å": 1.72, "bonded_to": "3 Si", "its_shortest_bond_Å": 1.72, "Bader_charge_e": -2.3}, {"atom": "N", "depth_Å": 1.51, "off_the_line_by_Å": 1.53, "bonded_to": "3 Si", "its_shortest_bond_Å": 1.74, "Bader_charge_e": -2.3}], "outcome_in_r²SCAN": "The Ar is reflected, and keeps 1.95 eV (13.0% of its energy). Nothing else leaves within 324 fs. No bond is left broken or new.", "the_trajectory_in_r²SCAN": {"fs": 324, "steps": 216, "the_projectile's_greatest_depth_Å": -0.8, "its_closest_approaches_Å": {"F": 1.74, "N": 2.21, "Si": 2.46}, "what_came_clear": [{"what": "Ar", "through": "the top", "clear_after_fs": 210, "kinetic_energy_far_away_eV": 1.95, "degrees_from_the_normal": 48, "turned_by_degrees": 132, "cost_of_the_rest_of_its_way_when_taken_out_eV": 0.01}], "greatest_kinetic_energy_of_one_of_the_slab's_atoms_eV": {"Si": {"in_the_trajectory": 1.73, "from_a_head-on_collision_of_two_free_atoms": 14.54}, "N": {"in_the_trajectory": 0.74, "from_a_head-on_collision_of_two_free_atoms": 11.53}, "F": {"in_the_trajectory": 7.14, "from_a_head-on_collision_of_two_free_atoms": 13.11}, "H": {"in_the_trajectory": 0.15, "from_a_head-on_collision_of_two_free_atoms": 1.44}}, "where_the_energy_is_at_the_end_eV": {"the_motion_of_all_that_left": 1.95, "the_motion_of_all_that_stayed": 4.08, "potential_energy": 4.27, "taken_up_by_friction": 4.81, "lost_by_the_total's_error": -0.11}, "some_steps": {"columns": ["fs", "the projectile's depth, Å", "its kinetic energy, eV", "its nearest atom, Å", "the slab's kinetic energy, eV", "the potential energy, eV"], "rows": [[1.3, -3.79, 15.01, "F 3.23", 0.0, -0.01], [8.8, -3.15, 14.88, "F 2.61", 0.0, 0.12], [16.3, -2.52, 13.42, "F 2.04", 0.08, 1.47], [23.8, -1.98, 7.86, "F 1.74", 2.14, 4.98], [25.3, -1.89, 6.69, "F 1.75", 3.17, 5.12], [38.8, -1.35, 3.44, "N 2.50", 7.58, 3.95], [58.3, -0.88, 1.13, "N 2.22", 5.59, 8.28], [88.3, -0.91, 1.24, "N 2.63", 3.7, 9.89], [110.8, -1.23, 1.76, "F 2.82", 3.94, 8.77], [131.8, -1.61, 1.88, "F 2.72", 4.79, 7.54], [173.8, -2.45, 1.95, "F 3.11", 4.34, 7.16], [194.8, -2.88, 1.96, "F 3.41", 4.98, 6.04], [235.3, null, null, null, 4.98, 5.14], [316.3, null, null, null, 4.32, 4.15]]}}, "the_hardest_collision": {"about": "The step with the greatest force on the projectile, before anything had left. Its potential energy counts from the slab at rest and the projectile far away, and is a single point in each method on r²SCAN's structures.", "fs": 23.8, "depth_Å": -1.98, "nearest_atom": "F", "distance_Å": 1.74, "r²SCAN_force_eV_per_Å": 16.9, "the_projectile's_kinetic_energy_eV": 7.86, "potential_energy_eV": {"r²SCAN": 4.98, "r²SCAN+rVV10": 4.89, "PBEsol": 4.74, "RPBE": 5.33}, "the_methods'_spread": "0.59 eV, which is 4% of the impact's energy", "potential_energy_in_tests_eV": {"r²SCAN with a cutoff of 600 eV": 4.96}}, "starting_structure": {"about": "36 atoms at and beneath the first contact, relaxed in r²SCAN. All places are in Cartesian Å, with x and y from the aim, and z from the host's top. The line of flight crosses x = y = 0 at z = -0.82.", "cell": [[-10.136, 10.854, 0.0], [-11.321, -10.854, 0.0], [0.0, 0.0, 22.8]], "r²SCAN_gap_on_these_k-points_eV": 4.48, "atoms": ["H -0.74 -4.56 0.65", "F -0.57 0.39 0.63", "F 4.21 -1.26 0.61", "N -0.95 -3.81 0.00", "F 0.01 3.48 -0.33", "H -4.29 -0.76 -0.58", "N 0.83 -1.51 -0.68", "F -3.28 1.60 -0.72", "H -3.97 -2.93 -0.75", "Si -0.09 -0.03 -0.82", "Si 4.26 -1.42 -0.97", "H -3.44 3.72 -0.99", "Si 0.14 -3.04 -1.05", "N -4.80 -1.24 -1.32", "Si -2.01 -3.96 -1.37", "N 3.33 -2.83 -1.45", "N 0.87 1.25 -1.51", "H 3.93 2.52 -1.72", "N 3.14 -0.34 -1.73", "Si 0.15 2.81 -1.78", "N -1.55 -0.13 -1.82", "Si 2.08 -1.66 -1.86", "N 1.16 -4.24 -1.93", "Si -2.51 1.27 -2.09", "N -1.12 -2.73 -2.20", "N -1.48 2.64 -2.41", "Si 2.34 0.97 -2.44", "N 3.35 2.30 -2.53", "N 1.06 3.92 -2.77", "Si -1.52 -1.33 -3.12", "N -3.85 0.73 -3.13", "N 1.21 -1.76 -3.31", "N -3.04 -1.89 -3.71", "N 1.73 0.82 -4.09", "N -0.88 -0.31 -4.52", "Si 0.84 -0.61 -4.52"]}, "run_times": ["r²SCAN relaxation in VASP, 2 runs (190 atoms): 3,212 to 3,741 s each on 32 vCPUs (AMD EPYC, Intel Xeon).", "single points of a free atom or molecule in VASP, in several spin states (r²SCAN), 2 runs (1 atoms): 32 to 34 s each on 16 vCPUs (AMD EPYC, Intel Xeon).", "a leg of a r²SCAN trajectory in VASP, 3 runs (191 atoms): 1,115 to 7,292 s each on 32 vCPUs (AMD EPYC, Intel Xeon).", "single points in VASP (r²SCAN, r²SCAN+rVV10, PBEsol, RPBE), 2 runs (190 to 191 atoms): 456 to 635 s each on 32 vCPUs (AMD EPYC, Intel Xeon).", "single points of a free atom or molecule in VASP, in several spin states (r²SCAN, r²SCAN+rVV10, PBEsol, RPBE) (1 atoms): 54 s on 16 vCPUs (AMD EPYC).", "r²SCAN single point in VASP, with Bader's charges by critic2 (190 atoms): 361 s on 32 vCPUs (AMD EPYC).", "single point in VASP (r²SCAN), 2 runs (190 to 191 atoms): 287 to 292 s each on 32 vCPUs (AMD EPYC)."]}